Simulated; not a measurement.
{"material": "Fm-3m MgS(100) on R-3m KPrTe₂(10-11)", "family": "junctions of semiconductors and insulators", "design": {"substrate": "KPrTe2", "film": "MgS", "fit": 1}, "method": "One abrupt interface between two stoichiometric slabs in vacuum, at 0 K, with the film strained to the substrate. Indices are on the axes of each space group's standard setting. Each crystal was relaxed beforehand in r²SCAN+rVV10 in VASP. The learned potential PET-MAD ranked its faces and endings, and with D3 chose the arrangement, and but for magnetic metals and some other magnets set the film's thinning and inner displacements and each slab's far face, which DFT holds as they are. r²SCAN+rVV10 in our DFT code (PAW, 480 eV, dipole correction) relaxed up to 6 Å on each side of the interface, and the same atoms of each slab alone, for up to three pairs of endings. The values are those of the pair with the highest work of separation less the cost of its two cuts, which is the potential's less what the bare slabs gain in DFT. Band edges are those of the unstrained bulk crystals in HSE06, plus any spin–orbit shift from r²SCAN in VASP, lined up by the atoms' potentials in each slab's middle, and followed to the interface along any field there.", "check_against_measurements": {"summary": "The valence offsets were compared with published measurements on 103 pairs, whatever face was measured, and the conduction offsets on 40, many of them derived from measured gaps. They were 0.91 and 0.93 eV off (root mean square). Half of the valence offsets were within 0.38 eV, but 19 missed by over 1 eV, and the worst by 3.9 eV. Sorted afterwards, those with a face that is said to be made neutral by a partly filled plane, or with a warning of a field, did no better than predicting no change, and those with a gap of over 6 eV were about 1.2 eV off. The work and the dipole are unchecked. About a fifth of the library was added after this comparison: most of its magnets, ordered alloys and semimetals, every crystal of over 24 atoms, and those with Pr, Nd or a noble gas.", "properties": {"valence offset": {"bar": "missed, with a mean error in a change of 0.92 eV, against a bar of 0.35 and 1.76 for predicting no change", "least_change_taken_as_resolved": "0.95 eV"}, "conduction offset": {"bar": "missed, with a mean error in a change of 0.70 eV, against a bar of 0.35 and 1.42 for predicting no change", "least_change_taken_as_resolved": "0.95 eV"}}}, "known_limit": "Our DFT code often warns that a k-mesh, which is shifted off Γ, lacks the crystal's symmetry. For 107 bulk crystals with that warning, the HSE06 gaps were within 0.1 eV of VASP's. Its effect on the slabs is untested.", "warnings": ["The 4f electrons of Pr are held in the core, as for a trivalent atom, by pslibrary's PAW files with an added f projector that was set by agreement with VASP.", "In real KPrTe₂, 4f levels can lie inside this gap, which may then be narrower, and neither code has them.", "Nothing tests how far the two crystals would react in time, or whether this interface could be grown. Other faces, endings or oxygen contents can give very different values."], "caution": "Some of these results are doubtful; see the notes after them.", "substrate": {"formula": "KPrTe2", "space_group": "R-3m", "lattice_lengths_A": [4.626, 4.626, 24.361], "face": "(10-11)", "cells_in_the_ending": 2, "outer_planes_before_relaxing": "K, Te₂ at 0.9 Å, Pr₂ at 2.0 Å", "on_the_relaxed_bare_face": "each element's outermost atom lies at a depth of 0.0 Å for K, 0.8 Å for Te and 2.1 Å for Pr", "hse06_gap_eV": 1.6, "r2scan_rvv10_gap_without_spin_orbit_coupling_eV": 1.53, "spin_orbit_coupling_included": true, "bare_ionisation_energy_eV": 4.46, "bare_electron_affinity_eV": 2.86}, "film": {"formula": "MgS", "space_group": "Fm-3m", "lattice_lengths_A": [5.18, 5.18, 5.18], "face": "(100)", "cells_in_the_ending": 1, "outer_planes_before_relaxing": "MgS, MgS at 2.6 Å", "on_the_relaxed_bare_face": "each element's outermost atom lies at a depth of 0.0 Å for S and 0.2 Å for Mg", "note": "The lattice lengths are the unstrained crystal's, and the bare levels the strained film's.", "hse06_gap_eV": 3.83, "r2scan_rvv10_gap_without_spin_orbit_coupling_eV": 3.46, "spin_orbit_coupling_included": false, "bare_ionisation_energy_eV": 5.99, "bare_electron_affinity_eV": 2.15}, "fit": "11 cells of MgS(100) on 4 of KPrTe₂(10-11), with [01-3] along [01-1-1], in 152.3 Å² and 250 atoms; the film is strained by +4.4% and −1.2% in the plane and −0.7% along its normal", "values": {"valence_offset_eV": -0.91, "conduction_offset_eV": 1.32, "work_of_separation_J_per_m2": 0.25, "shortest_distance_across_A": 3.11, "interface_dipole_eV": 0.61, "alignment": "straddling (type I), with the lower conduction edge in KPrTe₂ and the higher valence edge in KPrTe₂"}, "standard_errors": {}, "definitions": {"valence_offset_eV": "The film's valence edge less the substrate's.", "conduction_offset_eV": "The film's conduction edge less the substrate's.", "work_of_separation_J_per_m2": "The energy to part the interface into two relaxed slabs, with the film still strained.", "shortest_distance_across_A": "The shortest distance between an atom of the substrate and one of the film.", "interface_dipole_eV": "How far joining raises the film's levels against the substrate's, from where a common vacuum level puts them."}, "search": ["the learned potential PET-MAD, with D3's dispersion, relaxed 32 placings, and has a work of separation of 0.28 J/m² for this one", "KPrTe₂(10-11) is made neutral by a partly filled outer plane, and ends, before relaxing and in 2 cells of its face, in K, Te₂ at 0.9 Å, Pr₂ at 2.0 Å", "MgS ends, before relaxing and in one cell of its face, in MgS, MgS at 2.6 Å", "the potential has no spin, and was given La in place of Pr"], "other_endings": [], "bonding": "shortest distance across 3.11 Å (Mg–Te, the film's atom first); contacts within 1.17 times their covalent radii and 0.7 Å of both atoms' shortest: Mg–Te 1.3 per nm² at 3.11–3.21 Å, S–K 2.6 per nm² at 3.17–3.38 Å, Mg–K 2.6 per nm² at 3.51–3.64 Å", "structure": {"cell_A": [[-2.313, 8.229, 0.0], [-16.191, -8.229, 0.0], [0.0, 0.0, 56.0]], "symbols": "K Te Te Pr Pr Te Te K K Te Te Pr Pr Te Te K K Te Te Pr Pr Te Te K K Te Te Pr Pr Te Te K K Te Te Pr Pr Te Te K K Te Te Pr Pr Te Te K K Te Te Pr Pr Te Te K K Te Te Pr Pr Te Te K K Te Te Pr Pr Te Te K K Te Te Pr Pr Te Te K K Te Te Pr Pr Te Te K K Te Te Pr Pr Te Te K Mg S Mg S Mg S Mg S Mg S Mg S Mg S Mg S Mg S Mg S Mg S Mg S Mg S Mg S Mg S Mg S Mg S Mg S Mg S Mg S Mg S Mg S Mg S Mg S Mg S Mg S Mg S Mg S Mg S Mg S Mg S Mg S Mg S Mg S Mg S Mg S Mg S Mg S Mg S Mg S Mg S Mg S Mg S Mg S Mg S Mg S Mg S Mg S Mg S Mg S Mg S Mg S Mg S Mg S Mg S Mg S Mg S Mg S Mg S Mg S Mg S Mg S Mg S Mg S Mg S Mg S Mg S Mg S Mg S Mg S Mg S Mg S Mg S Mg S Mg S Mg S Mg S", "substrate_atoms": 96, "positions_from_the_learned_potential_A": [[-6.96, 4.51, 7.16], [-4.65, 6.83, 7.94], [-6.92, -1.34, 7.91], [-9.28, 0.27, 9.14], [-4.61, 0.33, 9.2], [-6.96, 2.44, 10.02], [-2.3, 2.38, 10.07], [-4.59, 4.91, 10.95], [-6.97, -3.3, 10.94], [-2.31, 7.36, 12.07], [-4.64, -0.88, 12.08], [-6.94, 1.19, 13.05], [-2.31, 1.19, 13.05], [-4.63, 3.17, 14.08], [-9.25, 3.17, 14.08], [-2.31, 5.63, 15.03], [-6.94, 5.63, 15.03], [-6.94, -0.14, 15.97], [-2.31, -0.14, 15.97], [-4.63, 1.84, 17.0], [-9.25, 1.84, 17.0], [-2.31, 3.82, 18.03], [-6.94, 3.82, 18.03], [-6.94, -1.95, 18.98], [-4.63, 6.28, 18.98], [-4.63, 0.51, 19.93], [-9.25, 0.51, 19.93], [-2.31, 2.49, 20.96], [-6.94, 2.49, 20.96], [-9.25, 4.47, 21.98], [-4.63, 4.47, 21.98], [-4.63, -1.3, 22.93], [-2.31, 6.93, 22.93], [-2.31, 1.16, 23.88], [-6.94, 1.16, 23.88], [-9.25, 3.14, 24.91], [-4.63, 3.14, 24.91], [-6.93, 5.2, 25.89], [-2.32, 5.14, 25.98], [-2.28, -0.61, 27.01], [-6.98, -0.55, 26.94], [-9.22, 1.97, 27.89], [-4.65, 1.93, 27.9], [-6.94, 4.06, 28.81], [-2.31, 3.94, 28.94], [-4.56, 5.78, 30.04], [-6.96, -2.39, 29.83], [-4.65, -0.04, 30.59], [-13.9, -3.72, 7.16], [-11.59, -1.4, 7.94], [-16.17, -1.34, 7.91], [-16.21, -7.96, 9.14], [-13.86, 0.33, 9.2], [-13.9, -5.79, 10.02], [-11.55, 2.38, 10.07], [-11.53, -3.32, 10.95], [-16.22, -3.3, 10.94], [-9.25, -0.87, 12.07], [-13.89, -0.88, 12.08], [-13.88, -7.04, 13.05], [-11.57, 1.19, 13.05], [-11.57, -5.06, 14.08], [-16.19, -5.06, 14.08], [-9.25, -2.6, 15.03], [-13.88, -2.6, 15.03], [-16.19, -0.14, 15.97], [-11.57, -0.14, 15.97], [-13.88, 1.84, 17.0], [-16.19, -6.39, 17.0], [-9.25, -4.41, 18.03], [-13.88, -4.41, 18.03], [-16.19, -1.95, 18.98], [-11.57, -1.95, 18.98], [-13.88, 0.51, 19.93], [-16.19, -7.72, 19.93], [-11.57, 2.49, 20.96], [-13.88, -5.74, 20.96], [-16.19, -3.76, 21.98], [-11.57, -3.76, 21.98], [-13.88, -1.3, 22.93], [-9.25, -1.3, 22.93], [-11.57, 1.16, 23.88], [-16.19, 1.16, 23.88], [-16.19, -5.09, 24.91], [-11.57, -5.09, 24.91], [-13.9, -3.07, 25.93], [-9.27, -3.04, 25.86], [-11.51, -0.61, 27.03], [-16.25, -0.64, 27.06], [-16.26, -6.37, 27.88], [-13.85, 1.86, 27.86], [-13.93, -4.38, 28.8], [-9.24, -4.19, 28.75], [-11.66, -2.64, 29.94], [-16.18, -2.63, 30.11], [-13.87, -0.14, 30.59], [-0.82, 1.23, 48.66], [-17.85, -1.02, 48.84], [-17.85, -1.02, 46.25], [-15.74, 0.47, 46.17], [-16.37, -3.26, 43.63], [-17.84, -1.02, 43.63], [-17.84, -1.02, 41.06], [-3.76, 5.71, 41.06], [-16.37, -3.26, 38.49], [-17.84, -1.02, 38.49], [-17.87, -1.04, 35.83], [-16.38, -3.26, 35.81], [-16.37, -3.18, 33.13], [-17.87, -0.95, 33.26], [-4.39, 1.97, 48.66], [-2.92, -0.28, 48.84], [-2.92, -0.27, 46.25], [-0.81, 1.22, 46.17], [-3.76, 5.71, 43.63], [-2.91, -0.27, 43.63], [-2.91, -0.27, 41.06], [-5.02, -1.77, 41.06], [-3.76, 5.71, 38.49], [-2.91, -0.27, 38.49], [-2.89, -0.29, 35.87], [-3.76, 5.7, 35.82], [-3.81, 5.75, 33.12], [-2.99, -0.25, 33.27], [-3.76, 5.72, 48.66], [-2.29, 3.47, 48.84], [-2.28, 3.47, 46.25], [-16.37, -3.27, 46.17], [-0.81, 1.22, 43.63], [-2.28, 3.47, 43.63], [-2.28, 3.47, 41.06], [-4.39, 1.97, 41.06], [-0.81, 1.22, 38.49], [-2.28, 3.47, 38.49], [-2.28, 3.51, 35.83], [-0.82, 1.26, 35.9], [-0.81, 1.24, 33.41], [-2.3, 3.42, 33.07], [-8.6, -1.02, 48.66], [-7.12, -3.27, 48.84], [-7.12, -3.26, 46.25], [-5.02, -1.77, 46.17], [-7.96, 2.72, 43.63], [-7.12, -3.26, 43.63], [-7.12, -3.26, 41.06], [-11.54, 3.47, 41.06], [-7.96, 2.72, 38.49], [-7.12, -3.26, 38.49], [-7.13, -3.28, 35.94], [-7.95, 2.69, 35.97], [-8.0, 2.69, 33.51], [-7.14, -3.32, 33.42], [-7.97, 2.72, 48.66], [-6.49, 0.47, 48.84], [-6.49, 0.48, 46.25], [-4.39, 1.97, 46.17], [-5.02, -1.77, 43.63], [-6.49, 0.48, 43.63], [-6.49, 0.48, 41.06], [-8.59, -1.02, 41.06], [-5.02, -1.77, 38.49], [-6.49, 0.48, 38.49], [-6.48, 0.47, 35.89], [-5.01, -1.77, 35.97], [-5.04, -1.89, 33.54], [-6.47, 0.45, 33.24], [-5.02, -1.77, 48.66], [-5.86, 4.21, 48.84], [-5.86, 4.22, 46.25], [-3.76, 5.71, 46.17], [-4.39, 1.97, 43.63], [-5.86, 4.22, 43.63], [-5.86, 4.22, 41.06], [-7.96, 2.72, 41.06], [-4.39, 1.97, 38.49], [-5.86, 4.22, 38.49], [-5.85, 4.21, 35.89], [-4.37, 1.98, 35.96], [-4.4, 2.03, 33.53], [-5.92, 4.15, 33.29], [-12.8, -4.01, 48.66], [-13.64, 1.97, 48.84], [-13.64, 1.97, 46.25], [-11.54, 3.47, 46.17], [-12.17, -0.27, 43.63], [-13.64, 1.97, 43.63], [-13.64, 1.97, 41.06], [-15.74, 0.48, 41.06], [-12.17, -0.27, 38.49], [-13.64, 1.97, 38.49], [-13.66, 1.97, 35.88], [-12.17, -0.26, 35.99], [-12.05, -0.34, 33.57], [-13.62, 1.95, 33.2], [-12.17, -0.27, 48.66], [-10.7, -2.52, 48.84], [-10.7, -2.52, 46.25], [-8.59, -1.02, 46.17], [-11.54, 3.47, 43.63], [-10.69, -2.52, 43.63], [-10.69, -2.52, 41.06], [-12.8, -4.01, 41.06], [-11.54, 3.47, 38.49], [-10.69, -2.52, 38.49], [-10.68, -2.53, 35.94], [-11.55, 3.42, 35.98], [-11.54, 3.44, 33.53], [-10.64, -2.53, 33.42], [-11.54, 3.47, 48.66], [-10.07, 1.22, 48.84], [-10.06, 1.22, 46.25], [-7.96, 2.72, 46.17], [-8.59, -1.02, 43.63], [-10.06, 1.22, 43.63], [-10.06, 1.22, 41.06], [-12.17, -0.27, 41.06], [-8.59, -1.02, 38.49], [-10.06, 1.22, 38.49], [-10.05, 1.2, 35.91], [-8.57, -1.01, 35.95], [-8.55, -1.07, 33.44], [-10.06, 1.2, 33.29], [-16.38, -3.26, 48.66], [-14.9, -5.51, 48.84], [-14.9, -5.51, 46.25], [-12.8, -4.02, 46.17], [-15.74, 0.48, 43.63], [-14.9, -5.51, 43.63], [-14.9, -5.51, 41.06], [-0.81, 1.22, 41.06], [-15.74, 0.48, 38.49], [-14.9, -5.51, 38.49], [-14.92, -5.46, 35.84], [-15.76, 0.49, 35.96], [-15.82, 0.55, 33.53], [-14.86, -5.48, 33.17], [-15.75, 0.48, 48.66], [-14.27, -1.77, 48.84], [-14.27, -1.77, 46.25], [-12.17, -0.28, 46.17], [-12.8, -4.01, 43.63], [-14.27, -1.77, 43.63], [-14.27, -1.77, 41.06], [-16.37, -3.26, 41.06], [-12.8, -4.01, 38.49], [-14.27, -1.77, 38.49], [-14.28, -1.77, 35.88], [-12.8, -4.03, 35.91], [-12.76, -3.96, 33.39], [-14.21, -1.68, 33.32]], "relaxed_positions_A": [[-6.96, 4.51, 7.16], [-4.65, 6.83, 7.94], [-6.92, -1.34, 7.91], [-9.28, 0.27, 9.14], [-4.61, 0.33, 9.2], [-6.96, 2.44, 10.02], [-2.3, 2.38, 10.07], [-4.59, 4.91, 10.95], [-6.97, -3.3, 10.94], [-2.31, 7.36, 12.07], [-4.64, -0.88, 12.08], [-6.94, 1.19, 13.05], [-2.31, 1.19, 13.05], [-4.63, 3.17, 14.08], [-9.25, 3.17, 14.08], [-2.31, 5.63, 15.03], [-6.94, 5.63, 15.03], [-6.94, -0.14, 15.97], [-2.31, -0.14, 15.97], [-4.63, 1.84, 17.0], [-9.25, 1.84, 17.0], [-2.31, 3.82, 18.03], [-6.94, 3.82, 18.03], [-6.94, -1.95, 18.98], [-4.63, 6.28, 18.98], [-4.63, 0.51, 19.93], [-9.25, 0.51, 19.93], [-2.31, 2.49, 20.96], [-6.94, 2.49, 20.96], [-9.25, 4.47, 21.98], [-4.63, 4.47, 21.98], [-4.63, -1.3, 22.93], [-2.31, 6.93, 22.93], [-2.31, 1.16, 23.88], [-6.94, 1.16, 23.88], [-9.25, 3.14, 24.91], [-4.63, 3.14, 24.91], [-6.93, 5.2, 25.85], [-2.31, 5.16, 25.91], [-2.28, -0.6, 27.0], [-6.99, -0.54, 26.93], [-9.23, 1.95, 27.89], [-4.64, 1.92, 27.86], [-6.95, 4.06, 28.72], [-2.3, 3.96, 28.77], [-4.56, 5.7, 30.01], [-6.95, -2.43, 29.81], [-4.62, -0.07, 30.57], [-13.9, -3.72, 7.16], [-11.59, -1.4, 7.94], [-16.17, -1.34, 7.91], [-16.21, -7.96, 9.14], [-13.86, 0.33, 9.2], [-13.9, -5.79, 10.02], [-11.55, 2.38, 10.07], [-11.53, -3.32, 10.95], [-16.22, -3.3, 10.94], [-9.25, -0.87, 12.07], [-13.89, -0.88, 12.08], [-13.88, -7.04, 13.05], [-11.57, 1.19, 13.05], [-11.57, -5.06, 14.08], [-16.19, -5.06, 14.08], [-9.25, -2.6, 15.03], [-13.88, -2.6, 15.03], [-16.19, -0.14, 15.97], [-11.57, -0.14, 15.97], [-13.88, 1.84, 17.0], [-16.19, -6.39, 17.0], [-9.25, -4.41, 18.03], [-13.88, -4.41, 18.03], [-16.19, -1.95, 18.98], [-11.57, -1.95, 18.98], [-13.88, 0.51, 19.93], [-16.19, -7.72, 19.93], [-11.57, 2.49, 20.96], [-13.88, -5.74, 20.96], [-16.19, -3.76, 21.98], [-11.57, -3.76, 21.98], [-13.88, -1.3, 22.93], [-9.25, -1.3, 22.93], [-11.57, 1.16, 23.88], [-16.19, 1.16, 23.88], [-16.19, -5.09, 24.91], [-11.57, -5.09, 24.91], [-13.89, -3.05, 25.88], [-9.26, -3.04, 25.82], [-11.5, -0.59, 27.01], [-16.25, -0.62, 27.05], [-16.23, -6.37, 27.85], [-13.85, 1.86, 27.83], [-13.91, -4.33, 28.71], [-9.23, -4.19, 28.68], [-11.63, -2.63, 29.89], [-16.19, -2.67, 30.08], [-13.89, -0.15, 30.56], [-0.82, 1.22, 48.68], [-17.85, -1.03, 48.86], [-17.85, -1.02, 46.26], [-15.74, 0.47, 46.19], [-16.37, -3.27, 43.65], [-17.85, -1.02, 43.65], [-17.85, -1.02, 41.07], [-3.76, 5.71, 41.07], [-16.37, -3.27, 38.5], [-17.85, -1.02, 38.5], [-17.86, -1.05, 35.84], [-16.38, -3.26, 35.83], [-16.37, -3.2, 33.13], [-17.87, -0.95, 33.27], [-4.39, 1.97, 48.68], [-2.92, -0.28, 48.86], [-2.92, -0.28, 46.26], [-0.81, 1.22, 46.19], [-3.76, 5.71, 43.65], [-2.92, -0.28, 43.65], [-2.92, -0.28, 41.07], [-5.02, -1.77, 41.07], [-3.76, 5.71, 38.5], [-2.92, -0.28, 38.5], [-2.89, -0.29, 35.88], [-3.76, 5.7, 35.85], [-3.8, 5.73, 33.14], [-2.99, -0.25, 33.28], [-3.76, 5.71, 48.68], [-2.29, 3.46, 48.86], [-2.29, 3.46, 46.26], [-16.37, -3.27, 46.19], [-0.81, 1.22, 43.65], [-2.28, 3.46, 43.65], [-2.28, 3.46, 41.07], [-4.39, 1.97, 41.07], [-0.81, 1.22, 38.5], [-2.28, 3.46, 38.5], [-2.27, 3.5, 35.83], [-0.82, 1.25, 35.92], [-0.81, 1.23, 33.42], [-2.3, 3.42, 33.14], [-8.6, -1.02, 48.68], [-7.12, -3.27, 48.86], [-7.12, -3.27, 46.26], [-5.02, -1.78, 46.19], [-7.96, 2.72, 43.65], [-7.12, -3.27, 43.65], [-7.12, -3.27, 41.07], [-11.54, 3.46, 41.07], [-7.96, 2.72, 38.5], [-7.12, -3.27, 38.5], [-7.13, -3.28, 35.94], [-7.95, 2.69, 35.97], [-8.0, 2.69, 33.5], [-7.13, -3.32, 33.41], [-7.97, 2.72, 48.68], [-6.49, 0.47, 48.86], [-6.49, 0.47, 46.26], [-4.39, 1.96, 46.19], [-5.02, -1.77, 43.65], [-6.49, 0.47, 43.65], [-6.49, 0.47, 41.07], [-8.59, -1.02, 41.07], [-5.02, -1.77, 38.5], [-6.49, 0.47, 38.5], [-6.48, 0.47, 35.9], [-5.02, -1.77, 35.98], [-5.03, -1.89, 33.54], [-6.47, 0.46, 33.24], [-5.02, -1.77, 48.68], [-5.86, 4.21, 48.86], [-5.86, 4.21, 46.26], [-3.76, 5.71, 46.19], [-4.39, 1.97, 43.65], [-5.86, 4.21, 43.65], [-5.86, 4.21, 41.07], [-7.96, 2.72, 41.07], [-4.39, 1.97, 38.5], [-5.86, 4.21, 38.5], [-5.85, 4.21, 35.9], [-4.38, 1.97, 35.97], [-4.4, 2.03, 33.54], [-5.92, 4.16, 33.31], [-12.81, -4.01, 48.68], [-13.64, 1.96, 48.86], [-13.64, 1.97, 46.26], [-11.54, 3.46, 46.19], [-12.17, -0.28, 43.65], [-13.64, 1.97, 43.65], [-13.64, 1.97, 41.07], [-15.74, 0.47, 41.07], [-12.17, -0.28, 38.5], [-13.64, 1.97, 38.5], [-13.66, 1.97, 35.89], [-12.17, -0.26, 35.99], [-12.06, -0.34, 33.56], [-13.62, 1.94, 33.2], [-12.17, -0.27, 48.68], [-10.7, -2.52, 48.86], [-10.7, -2.52, 46.26], [-8.59, -1.03, 46.19], [-11.54, 3.46, 43.65], [-10.7, -2.52, 43.65], [-10.7, -2.52, 41.07], [-12.8, -4.02, 41.07], [-11.54, 3.46, 38.5], [-10.7, -2.52, 38.5], [-10.68, -2.54, 35.94], [-11.55, 3.42, 35.98], [-11.54, 3.45, 33.51], [-10.64, -2.53, 33.42], [-11.54, 3.47, 48.68], [-10.07, 1.22, 48.86], [-10.07, 1.22, 46.26], [-7.96, 2.71, 46.19], [-8.59, -1.02, 43.65], [-10.07, 1.22, 43.65], [-10.07, 1.22, 41.07], [-12.17, -0.28, 41.07], [-8.59, -1.02, 38.5], [-10.07, 1.22, 38.5], [-10.05, 1.21, 35.91], [-8.58, -1.01, 35.95], [-8.56, -1.07, 33.43], [-10.06, 1.21, 33.27], [-16.38, -3.27, 48.68], [-14.9, -5.52, 48.86], [-14.9, -5.51, 46.26], [-12.8, -4.02, 46.19], [-15.74, 0.47, 43.65], [-14.9, -5.51, 43.65], [-14.9, -5.51, 41.07], [-0.81, 1.22, 41.07], [-15.74, 0.47, 38.5], [-14.9, -5.51, 38.5], [-14.92, -5.46, 35.85], [-15.75, 0.49, 35.97], [-15.81, 0.53, 33.53], [-14.86, -5.5, 33.2], [-15.75, 0.47, 48.68], [-14.27, -1.78, 48.86], [-14.27, -1.77, 46.26], [-12.17, -0.28, 46.19], [-12.8, -4.02, 43.65], [-14.27, -1.77, 43.65], [-14.27, -1.77, 41.07], [-16.37, -3.27, 41.07], [-12.8, -4.02, 38.5], [-14.27, -1.77, 38.5], [-14.28, -1.78, 35.88], [-12.8, -4.03, 35.92], [-12.77, -3.97, 33.38], [-14.21, -1.69, 33.32]], "largest_force_eV_per_A": 0.031}, "notes_on_the_results": {"warnings": ["KPrTe₂'s bare levels, and so the dipole, are those of its partly filled plane, and may be far from a real surface's. So may the line-up, where the crystals hardly bond."]}, "run_times": ["structure search with the learned potential PET-MAD and D3 (250 atoms): 205 s on 16 vCPUs (Intel Xeon).", "r²SCAN+rVV10 potentials and edges of a bulk crystal in our DFT code, 2 runs (2 to 4 atoms): 3 to 7 s each on 16 vCPUs (AMD EPYC, Intel Xeon).", "HSE06 band edges of a bulk crystal in our DFT code (4 atoms): 36 s on 16 vCPUs (AMD EPYC).", "HSE06 band edges of a bulk crystal in our DFT code (2 atoms): 4 s on 16 vCPUs (AMD EPYC).", "r²SCAN+rVV10 relaxation of a slab in our DFT code, 3 runs (96 to 250 atoms): 115 to 1,560 s each on 16 vCPUs (Intel Xeon).", "r²SCAN+rVV10 single point of a slab in our DFT code (250 atoms): 503 s on 60 vCPUs (Intel Xeon).", "r²SCAN+rVV10 single point of a slab in our DFT code, 2 runs (96 to 154 atoms): 143 to 176 s each on 16 vCPUs (Intel Xeon)."]}